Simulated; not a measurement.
{"formula": "La5O4F7", "space_group": "C2", "property": "Bader charges", "method": {"name": "r²SCAN, with Bader's analysis of the density", "program": "our DFT code", "known_error": "In our tests on over 100 crystals, our DFT code's and VASP's mean charges of an element differed by 0.01 e in the median, and by about 0.3 e at most, in perchlorates, where our DFT code's match a calculation with all the electrons."}, "notes": ["Sites are numbered by element in the order of the structure's list, and are given only where an element's atoms differ by 0.05 e or more.", "A Bader charge is not an oxidation state: in a salt it's usually smaller, and in an alloy it also counts how the atoms share the space.", "Our own script averages the atoms' charges, and gives any maximum of the density on a bond between two like atoms of a non-metal or metalloid to those atoms.", "The remaining notes are on the crystal's structure and ground state.", "The gap in r²SCAN is typically 20 to 30% too narrow, by our tests."], "values": {"mean_charges_e": {"La": 2.25, "O": -1.36, "F": -0.83}, "charges_of_unlike_sites_e": {"La1": 2.22, "La2": 2.22, "La3": 2.26, "La4": 2.25, "La5": 2.29}, "mean_basin_volumes_Å3": {"La": 18.1, "O": 14.8, "F": 13.8}}, "structure": {"cell": {"a": 29.314, "b": 5.771, "c": 5.823, "beta": 90.34}, "sites": [["La", "4c", 0.0492, 0, 0.2178], ["La", "4c", 0.0492, 0.4954, 0.7854], ["La", "4c", 0.1465, 0.9961, 0.7765], ["La", "4c", 0.1475, 0.5225, 0.2218], ["La", "4c", 0.2494, 0.4637, 0.7749], ["O", "2a", 0, 0.2442, 0], ["O", "2a", 0, 0.7443, 0], ["O", "4c", 0.099, 0.7558, -0.0001], ["O", "4c", 0.1011, 0.2565, 0.0061], ["O", "4c", 0.2002, 0.7344, 0.9667], ["F", "2b", 0, 0.2538, 0.5], ["F", "2b", 0, 0.7538, 0.5], ["F", "4c", 0.0932, 0.2311, 0.5055], ["F", "4c", 0.0954, 0.7327, 0.5041], ["F", "4c", 0.1759, 0.3774, 0.5998], ["F", "4c", 0.1748, 0.9034, 0.3953], ["F", "4c", 0.1988, 0.2353, 0.0352], ["F", "4c", 0.2491, 0.5602, 0.3669]], "relaxed_in": "r²SCAN", "starting_structure": "a guess, made by putting other elements into another crystal's structure, and relaxing or resizing it with learned potentials"}, "ground_state": {"method": "r²SCAN", "program": "our DFT code", "energy_above_hull_meV_per_atom": 15, "magnetic_order": "none"}, "run_times": {"this_property": ["Our DFT code, r²SCAN single point with Bader charges (32 atoms, 80 k-points): 33 s on 16 vCPUs (AMD EPYC)."]}}